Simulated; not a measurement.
{"material": "amorphous As₁₀Sb₉Se₈₁", "family": "chalcogenide glasses", "design": {"Ge": 0, "As": 10, "Sb": 9, "Si": 0, "Ga": 0, "chalcogens": {"Se": 100}}, "nominal_atomic_percent": {"As": 10, "Sb": 9, "Se": 81.0}, "method": "One small cell of this glass. Two learned potentials were used, both NEPs fitted to r²SCAN-D3. The second is the first, fitted further with 1,739 structures of Sb with S, Se or Te. The second quenched this cell from the melt, at the density of its own larger glasses. The first's quench, which is also among the runs, only gave the glass's own record its density. r²SCAN-D3 in the DFT code relaxed the atoms without spin, with the volume held, and HSE06 was run on the result. A gap lies between a cell's highest filled and lowest empty levels at Γ. The gap without tail states leaves about four orbitals per hundred atoms out of each band. The formation energy is from the elements' crystals, with no correction. The quench is many orders of magnitude faster than any real melt's, and the glass has no hydrogen or pores, so a deposited film may be denser or lighter. This composition may crystallise or unmix when it is really melted. The potentials' structures are approximate, which can leave the gaps a little too narrow, and the second's haven't been compared with measurements. No glass with Sb and without Ge was compared with measurements.", "check_against_measurements": "None of these values has been checked against measurements.", "atoms_in_the_cell": {"As": 7, "Sb": 7, "Se": 63}, "shows_crystalline_order": false, "formation_energy_ev_per_atom": 0.007, "r2scan_gap_ev": null, "r2scan_gap_without_tail_states_ev": 1.567, "hse06_gap_ev": null, "hse06_gap_without_tail_states_ev": 2.116, "relaxation": {"converged": true, "largest_force_left_ev_per_angstrom": 0.019}, "structure_from_the_learned_potential": {"cubic_cell_side_angstrom": 13.412, "positions_angstrom": {"As": [[5.548, 0.932, 2.673], [2.228, 0.131, 12.605], [11.868, 8.708, 7.085], [12.296, 4.078, 3.07], [4.982, 5.552, 10.59], [10.684, 4.736, 1.218], [3.8, 4.257, 5.941]], "Sb": [[5.517, 2.304, 12.402], [9.405, 5.98, 8.959], [1.113, 6.137, 8.317], [6.966, 9.145, 8.684], [4.152, 0.783, 8.849], [6.986, 4.4, 2.551], [1.738, 4.712, 13.077]], "Se": [[6.718, 1.276, 9.235], [12.259, 10.096, 10.222], [0.066, 2.358, 1.769], [11.176, 12.585, 7.554], [13.333, 2.546, 10.563], [0.151, 9.549, 3.809], [2.309, 7.231, 12.668], [5.71, 6.042, 12.868], [9.162, 12.871, 4.48], [10.493, 9.486, 0.488], [8.751, 9.866, 6.901], [5.518, 8.959, 5.364], [12.984, 0.548, 6.946], [7.799, 9.212, 4.846], [4.327, 0.861, 6.222], [1.573, 1.58, 3.433], [2.683, 6.978, 3.397], [4.544, 13.303, 12.026], [3.424, 3.648, 11.134], [0.84, 8.407, 7.098], [8.63, 5.55, 4.226], [12.494, 8.362, 0.009], [12.159, 7.931, 11.097], [8.907, 3.151, 1.305], [7.371, 0.283, 1.182], [12.131, 12.633, 12.973], [4.203, 11.566, 8.693], [9.315, 0.301, 6.64], [6.319, 10.314, 0.132], [10.882, 2.712, 4.497], [10.039, 10.865, 10.081], [8.726, 4.593, 11.274], [0.134, 4.381, 6.632], [2.756, 4.666, 3.711], [1.976, 2.904, 6.822], [1.291, 13.123, 10.37], [11.107, 1.817, 10.644], [6.608, 2.455, 4.191], [3.272, 11.172, 1.817], [1.044, 12.362, 6.08], [11.291, 11.496, 1.433], [13.102, 4.749, 11.476], [2.26, 11.014, 9.893], [4.563, 11.039, 4.798], [9.117, 3.683, 7.699], [7.001, 6.607, 8.199], [6.839, 3.332, 8.067], [10.78, 1.169, 12.876], [5.941, 12.604, 5.878], [8.005, 6.414, 12.489], [0.87, 12.753, 3.766], [3.261, 7.341, 10.534], [4.374, 2.56, 1.316], [4.588, 9.291, 1.311], [0.335, 7.254, 3.354], [9.878, 6.61, 2.565], [3.519, 6.228, 7.246], [11.068, 6.536, 6.674], [1.832, 11.267, 13.376], [11.444, 9.654, 4.815], [7.447, 11.426, 1.861], [10.911, 0.612, 3.412], [8.659, 9.065, 10.713]]}}, "structure_relaxed_by_dft": {"cubic_cell_side_angstrom": 13.412, "positions_angstrom": {"As": [[5.25, 1.185, 2.961], [2.253, 13.201, 12.422], [11.725, 8.743, 6.489], [10.959, 4.93, 3.269], [4.451, 5.172, 10.534], [9.712, 5.392, 1.092], [4.102, 4.919, 7.045]], "Sb": [[5.402, 2.136, 12.717], [9.796, 5.288, 9.204], [0.821, 6.216, 8.06], [7.063, 8.167, 8.751], [5.378, 0.409, 9.595], [6.312, 4.851, 2.774], [1.231, 3.762, 12.896]], "Se": [[7.956, 0.341, 9.286], [12.292, 10.17, 9.972], [12.51, 3.73, 1.811], [12.526, 12.234, 7.027], [13.014, 1.967, 10.223], [0.011, 9.028, 3.051], [2.061, 6.203, 13.148], [5.517, 5.49, 12.684], [9.881, 12.885, 4.37], [10.535, 9.582, 0.201], [8.089, 9.512, 6.783], [4.407, 9.797, 6.053], [0.343, 0.844, 6.827], [6.337, 8.547, 5.492], [4.734, 1.113, 7.158], [1.07, 3.435, 3.085], [2.987, 7.314, 3.89], [4.564, 13.052, 12.935], [3.318, 3.036, 11.207], [0.623, 8.478, 6.56], [8.115, 6.079, 4.282], [12.416, 8.227, 13.214], [12.323, 8.06, 10.808], [8.102, 3.641, 1.214], [7.316, 0.543, 1.71], [12.344, 13.005, 0.08], [5.596, 11.311, 9.222], [10.344, 12.945, 6.682], [6.624, 10.418, 0.237], [9.774, 3.099, 4.226], [9.851, 10.682, 9.745], [8.623, 4.033, 11.246], [12.716, 4.983, 6.295], [3.823, 5.256, 4.535], [2.105, 3.825, 7.659], [2.198, 12.561, 10.026], [10.82, 1.265, 10.677], [6.135, 2.828, 4.439], [3.046, 10.615, 1.641], [1.902, 0.478, 5.132], [11.364, 11.388, 1.435], [13.113, 4.239, 10.852], [3.423, 10.6, 9.991], [4.663, 11.69, 4.731], [10.096, 3.07, 7.827], [7.535, 5.74, 8.016], [7.943, 2.198, 7.736], [10.682, 1.204, 13.012], [6.122, 13.132, 5.861], [7.656, 6.069, 11.926], [1.137, 1.063, 3.0], [2.639, 6.661, 10.869], [4.244, 2.876, 1.478], [4.821, 9.183, 1.094], [0.904, 6.855, 2.83], [8.522, 7.17, 2.222], [3.468, 7.074, 7.794], [10.875, 6.405, 6.546], [1.652, 10.979, 13.218], [11.346, 8.879, 4.061], [7.479, 11.629, 2.057], [11.01, 1.24, 3.377], [8.863, 8.771, 10.591]]}}, "notes_on_the_results": {"why_null": "Values of r2scan_gap_ev and hse06_gap_ev that aren't known to be sound are left out."}, "run_times": ["the first learned potential's quench at 0.5 K/ps in LAMMPS, 4 melts to a run, 4 runs (400 atoms): 5,677 to 6,202 s each on 4 vCPUs (AMD EPYC).", "the second learned potential's quench at 0.5 K/ps in LAMMPS, 16 melts to a run: 6,917 s on 16 vCPUs (AMD EPYC).", "the second learned potential's quench of small cells in LAMMPS, 6 cells to a run: 136 s on 8 vCPUs (AMD EPYC).", "r²SCAN-D3 relaxation of the atoms in the DFT code, 6 cells to a run: 318 s on 16 vCPUs (AMD EPYC).", "HSE06 single point, 6 cells to a run: 268 s on 16 vCPUs (Intel Xeon).", "r²SCAN-D3 single point, 6 cells to a run: 183 s on 16 vCPUs (Intel Xeon)."]}